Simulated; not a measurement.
{"series": "Ordered monolayers: R–PO(OH)₂ → RPO₃H* + ½ H₂; bare tetragonal W₂N(001), of the β-Mo₂N type, with an N-rich top layer; 3.64 molecules per nm²", "what_changes": "the tail", "about": "These values are gathered from the members' own records, and the series may have further members that aren't given here. A pair of members is compared in the methods that have both. The methods disagree on it if two put it in opposite orders, each by more than any stated margin, and it's otherwise too close to tell if one is within that margin. Signs are counted likewise. A percentage is null where the mean size is within the margin. Agreement between methods doesn't show that they're right.", "quantities": [{"quantity": "the energy of the equation, per molecule, in eV", "methods_and_checks": ["Plane-wave PAW DFT in VASP 6.6.1, at 0 K with no vibrations. rev-vdW-DF2 relaxed the structures, and r²SCAN+rVV10, optB88-vdW and BEEF-vdW are single points on those. These calculations missed our marks against measured monolayers, as their changes of work function are off by 69 to 87%, mostly too negative, and their energies are unchecked. A second, harder search of 55 random layers found a packing over 0.1 eV lower for 3 of them, by up to 0.3 eV (16%). It moved their changes of work function, which depend strongly on the packing, by about 0.14 eV (12%) on average, and by up to 1.6 eV."], "members": [{"member": "R = butyl", "rev-vdW-DF2": -3.49, "r²SCAN+rVV10": -3.84, "optB88-vdW": -3.69, "BEEF-vdW": -2.98}, {"member": "R = phenyl", "rev-vdW-DF2": -3.57, "r²SCAN+rVV10": -3.94, "optB88-vdW": -3.79, "BEEF-vdW": -3.02}, {"member": "R = octyl", "rev-vdW-DF2": -3.79, "r²SCAN+rVV10": -4.14, "optB88-vdW": -4.14, "BEEF-vdW": -3.23}, {"member": "R = 1H,1H,2H,2H-perfluorodecyl", "rev-vdW-DF2": -3.79, "r²SCAN+rVV10": -4.26, "optB88-vdW": -4.33, "BEEF-vdW": -3.48}, {"member": "R = dodecyl", "rev-vdW-DF2": -4.14, "r²SCAN+rVV10": -4.49, "optB88-vdW": -4.63, "BEEF-vdW": -3.48}, {"member": "R = octadecyl", "rev-vdW-DF2": -4.67, "r²SCAN+rVV10": -5.03, "optB88-vdW": -5.38, "BEEF-vdW": -3.84}], "agreement": {"margin": 0.1, "all methods": {"on_each_member's_sign": {"agree": 6, "disagree": 0}, "on_each_pair's_order": {"agree": 12, "disagree": 0, "too_close_to_tell": 3}}, "r²SCAN+rVV10 against rev-vdW-DF2": {"on_each_member's_sign": {"agree": 6, "disagree": 0}, "on_each_pair's_order": {"agree": 13, "disagree": 0, "too_close_to_tell": 2}, "mean_difference": -0.375, "mean_absolute_difference_as_percent_of_the_mean_size": 9.6, "mean_absolute_difference_in_changes_between_members_as_percent_of_their_mean_size": 8.8}, "optB88-vdW against rev-vdW-DF2": {"on_each_member's_sign": {"agree": 6, "disagree": 0}, "on_each_pair's_order": {"agree": 13, "disagree": 0, "too_close_to_tell": 2}, "mean_difference": -0.418, "mean_absolute_difference_as_percent_of_the_mean_size": 10.7, "mean_absolute_difference_in_changes_between_members_as_percent_of_their_mean_size": 48.0}, "BEEF-vdW against rev-vdW-DF2": {"on_each_member's_sign": {"agree": 6, "disagree": 0}, "on_each_pair's_order": {"agree": 12, "disagree": 0, "too_close_to_tell": 3}, "mean_difference": 0.57, "mean_absolute_difference_as_percent_of_the_mean_size": 14.6, "mean_absolute_difference_in_changes_between_members_as_percent_of_their_mean_size": 40.2}}}, {"quantity": "the change of work function, in eV", "methods_and_checks": ["Plane-wave PAW DFT in VASP 6.6.1, at 0 K with no vibrations. rev-vdW-DF2 relaxed the structures, and r²SCAN+rVV10, optB88-vdW and BEEF-vdW are single points on those. These calculations missed our marks against measured monolayers, as their changes of work function are off by 69 to 87%, mostly too negative, and their energies are unchecked. A second, harder search of 55 random layers found a packing over 0.1 eV lower for 3 of them, by up to 0.3 eV (16%). It moved their changes of work function, which depend strongly on the packing, by about 0.14 eV (12%) on average, and by up to 1.6 eV."], "members": [{"member": "R = butyl", "rev-vdW-DF2": -0.87, "r²SCAN+rVV10": -0.69, "optB88-vdW": -0.83, "BEEF-vdW": -0.75}, {"member": "R = phenyl", "rev-vdW-DF2": -1.12, "r²SCAN+rVV10": -0.94, "optB88-vdW": -1.07, "BEEF-vdW": -1.0}, {"member": "R = octyl", "rev-vdW-DF2": -0.8, "r²SCAN+rVV10": -0.63, "optB88-vdW": -0.76, "BEEF-vdW": -0.69}, {"member": "R = 1H,1H,2H,2H-perfluorodecyl", "rev-vdW-DF2": 0.91, "r²SCAN+rVV10": 1.1, "optB88-vdW": 0.95, "BEEF-vdW": 1.04}, {"member": "R = dodecyl", "rev-vdW-DF2": -0.8, "r²SCAN+rVV10": -0.63, "optB88-vdW": -0.76, "BEEF-vdW": -0.68}, {"member": "R = octadecyl", "rev-vdW-DF2": -0.78, "r²SCAN+rVV10": -0.62, "optB88-vdW": -0.74, "BEEF-vdW": -0.67}], "agreement": {"margin": 0.3, "all methods": {"on_each_member's_sign": {"agree": 6, "disagree": 0}, "on_each_pair's_order": {"agree": 8, "disagree": 0, "too_close_to_tell": 7}}, "r²SCAN+rVV10 against rev-vdW-DF2": {"on_each_member's_sign": {"agree": 6, "disagree": 0}, "on_each_pair's_order": {"agree": 8, "disagree": 0, "too_close_to_tell": 7}, "mean_difference": 0.175, "mean_absolute_difference_as_percent_of_the_mean_size": 19.9, "mean_absolute_difference_in_changes_between_members_as_percent_of_their_mean_size": 1.8}, "optB88-vdW against rev-vdW-DF2": {"on_each_member's_sign": {"agree": 6, "disagree": 0}, "on_each_pair's_order": {"agree": 8, "disagree": 0, "too_close_to_tell": 7}, "mean_difference": 0.0417, "mean_absolute_difference_as_percent_of_the_mean_size": 4.7, "mean_absolute_difference_in_changes_between_members_as_percent_of_their_mean_size": 0.5}, "BEEF-vdW against rev-vdW-DF2": {"on_each_member's_sign": {"agree": 6, "disagree": 0}, "on_each_pair's_order": {"agree": 8, "disagree": 0, "too_close_to_tell": 7}, "mean_difference": 0.118, "mean_absolute_difference_as_percent_of_the_mean_size": 13.4, "mean_absolute_difference_in_changes_between_members_as_percent_of_their_mean_size": 1.2}}}]}